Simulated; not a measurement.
{"material": "Fm-3m Ag(100) on P4mm PbTiO₃(100)", "family": "metals on semiconductors and insulators", "design": {"substrate": "PbTiO3", "film": "Ag", "fit": 1}, "method": "One abrupt interface between two stoichiometric slabs in vacuum, at 0 K, with the film strained to the substrate. Indices are on the axes of each space group's standard setting. Each crystal was relaxed beforehand in r²SCAN+rVV10 in VASP. The learned potential PET-MAD ranked its faces and endings, and with D3 chose the arrangement, and but for magnetic metals and some other magnets set the film's thinning and inner displacements and each slab's far face, which DFT holds as they are. r²SCAN+rVV10 in our DFT code (PAW, 480 eV, dipole correction) relaxed up to 6 Å on each side of the interface, and the same atoms of each slab alone, for up to three pairs of endings. The values are those of the pair with the highest work of separation less the cost of its two cuts, which is the potential's less what the bare slabs gain in DFT. Band edges are those of the unstrained bulk crystals in HSE06, plus any spin–orbit shift from r²SCAN in VASP, lined up by the atoms' potentials in each slab's middle, and followed to the interface along any field there.", "check_against_measurements": {"summary": "The barriers were compared with published measurements on 249 pairs, whatever face was measured and with a pair's two barriers related by its measured gap, and were 0.45 eV off for electrons and 0.53 for holes (root mean square), with the largest misses on wide gaps. Their differences between two substrates under one metal beat predicting none, though for electrons only narrowly without the gaps of over 5 eV, but those between two metals on one substrate didn't: they were 0.44 eV off against 0.38, though 70% of those measured at 0.2 eV or more had the right sign. The works were compared with those of 62 pairs, mostly from liquid drops on ceramics or glass and then raised by 28% (the median by which the solid metals' calculated surface energies exceed their liquids' measured surface tensions), and were 0.76 J/m² too high on average, most of all on nitrides, SiC and diamond, and their differences were worse than predicting none (1.04 against 0.54 J/m²). The dipole is unchecked. Where two metals' barriers were calculated to differ by 0.65 eV or more, the measured difference was typically a third of that, so a ranking of metals is the calculation's, and may not hold in real contacts. The 25 electron barriers that were calculated at 0.6 eV or less, with 1.5 eV or more for holes, were 0.5 eV too low on average. About a fifth of the library was added after this comparison: most of its magnets, ordered alloys and semimetals, every crystal of over 24 atoms, and those with Pr, Nd or a noble gas. Eleven electron barriers with those metals, seven of them Cr's, were then 0.77 eV off, or 0.43 without Cr on BN, which was 2.2 eV too low. Three more were stopped unfinished.", "properties": {"electron barrier": {"bar": "missed, with an error in a change of substrate of 0.63 eV, against a bar of 0.40 and 1.31 for predicting no change", "least_change_taken_as_resolved": "0.65 eV"}, "hole barrier": {"bar": "missed, with an error in a change of substrate of 0.80 eV, against a bar of 0.40 and 1.71 for predicting no change", "least_change_taken_as_resolved": "0.8 eV"}}, "failed": {"a barrier's change between two metals on one substrate": "an error of 0.44 eV, against a bar of 0.40 and 0.38 for predicting no change", "work of separation": "an error in a change of 1.04 J/m², against a bar of 0.45 and 0.54 for predicting no change"}}, "known_limit": "Against measurements of liquid metals on crystals with a gap, this method's works of separation did worse than predicting no change. They are those of ideal, clean faces, and can be many times the measured ones, above all on diamond, SiC and nitrides.", "warnings": ["Nothing tests how far the two crystals would react in time, or whether this interface could be grown. Other faces, endings or oxygen contents can give very different values."], "caution": "Some of these results are doubtful; see the notes after them.", "substrate": {"formula": "PbTiO3", "space_group": "P4mm", "lattice_lengths_A": [3.895, 3.895, 4.133], "face": "(100)", "cells_in_the_ending": 1, "outer_planes_before_relaxing": "TiO₂, PbO at 1.9 Å", "on_the_relaxed_bare_face": "each element's outermost atom lies at a depth of 0.0 Å for O, 0.2 Å for Ti and 1.8 Å for Pb", "hse06_gap_eV": 2.86, "r2scan_rvv10_gap_without_spin_orbit_coupling_eV": 2.0, "spin_orbit_coupling_included": true, "bare_ionisation_energy_eV": 6.12, "bare_electron_affinity_eV": 3.26}, "film": {"formula": "Ag", "space_group": "Fm-3m", "lattice_lengths_A": [4.083, 4.083, 4.083], "face": "(100)", "cells_in_the_ending": 1, "outer_planes_before_relaxing": "Ag, Ag at 2.0 Å", "note": "The lattice lengths are the unstrained crystal's, and the bare levels the strained film's.", "bare_work_function_eV": 4.33}, "fit": "2 cells of Ag(100) on 1 of PbTiO₃(100), with [010] along [010], in 16.1 Å² and 37 atoms; the film is strained by +1.2% and −4.6% in the plane and +2.6% along its normal", "values": {"electron_barrier_eV": 0.43, "hole_barrier_eV": 2.42, "work_of_separation_J_per_m2": 1.07, "shortest_distance_across_A": 2.42, "interface_dipole_eV": 0.64}, "standard_errors": {"electron_barrier_eV": 0.2, "hole_barrier_eV": 0.2, "interface_dipole_eV": 0.2}, "definitions": {"electron_barrier_eV": "The substrate's conduction edge less the Fermi level.", "hole_barrier_eV": "The Fermi level less the substrate's valence edge.", "work_of_separation_J_per_m2": "The energy to part the interface into two relaxed slabs, with the film still strained.", "shortest_distance_across_A": "The shortest distance between an atom of the substrate and one of the film.", "interface_dipole_eV": "How far joining raises the film's levels against the substrate's, from where a common vacuum level puts them.", "standard_errors": "Rough allowances for tied endings, a field in a slab, charge in r²SCAN's bands or a semimetal's gap on the k-mesh. They aren't statistical, and leave out the method's own error."}, "search": ["the learned potential PET-MAD, with D3's dispersion, relaxed 32 placings of 2 pairs of endings, and has a work of separation of 1.09 J/m² for this one", "PbTiO₃ ends, before relaxing and in one cell of its face, in TiO₂, PbO at 1.9 Å"], "other_endings": ["in the same DFT with PbTiO₃ ending in PbO, TiO₂ at 1.9 Å, which ranks 0.27 J/m² behind: electron barrier 0.95 eV, hole barrier 1.91 eV, dipole +1.11 eV and work of separation 0.81 J/m², with a bare ionisation energy of 5.13 eV for PbTiO₃ and Ag–O nearest across (its joined cell's furthest atom, of Ag, moved 0.15 Å)"], "bonding": "shortest distance across 2.42 Å (Ag–O, the film's atom first); contacts within 1.17 times their covalent radii and 0.7 Å of both atoms' shortest: Ag–O 12.4 per nm² at 2.42–2.45 Å", "structure": {"cell_A": [[3.895, 0.0, 0.0], [0.0, 4.133, 0.0], [0.0, 0.0, 44.8]], "symbols": "Pb O Ti O O Pb O Ti O O Pb O Ti O O Pb O Ti O O Pb O Ti O O Ag Ag Ag Ag Ag Ag Ag Ag Ag Ag Ag Ag", "substrate_atoms": 25, "positions_from_the_learned_potential_A": [[0.01, 3.96, 7.29], [1.95, 2.58, 7.28], [1.95, 2.21, 9.13], [1.94, 0.44, 9.14], [3.89, 2.58, 9.16], [0.01, 4.12, 11.15], [1.94, 2.56, 11.13], [1.95, 2.23, 13.06], [1.95, 0.44, 13.06], [0.0, 2.54, 13.06], [0.0, 0.02, 15.01], [1.95, 2.54, 15.01], [1.95, 2.23, 16.96], [1.95, 0.44, 16.96], [0.0, 2.54, 16.96], [0.0, 0.02, 18.91], [1.95, 2.54, 18.91], [1.95, 2.23, 20.82], [1.95, 0.46, 20.86], [0.0, 2.55, 20.87], [0.01, 0.07, 22.86], [1.95, 2.53, 22.8], [1.95, 2.25, 24.65], [1.95, 0.45, 24.69], [0.0, 2.51, 24.76], [1.95, 2.38, 37.52], [1.95, 0.31, 35.46], [1.96, 2.38, 33.36], [1.95, 0.32, 31.27], [1.95, 2.38, 29.17], [1.95, 0.3, 27.12], [0.0, 0.31, 37.52], [0.0, 2.38, 35.46], [0.01, 0.32, 33.36], [0.01, 2.38, 31.26], [0.01, 0.31, 29.18], [0.0, 2.38, 27.14]], "relaxed_positions_A": [[0.01, 3.96, 7.29], [1.95, 2.58, 7.28], [1.95, 2.21, 9.13], [1.94, 0.44, 9.14], [3.89, 2.58, 9.16], [0.01, 4.12, 11.15], [1.94, 2.56, 11.13], [1.95, 2.23, 13.06], [1.95, 0.44, 13.06], [0.0, 2.54, 13.06], [0.0, 0.02, 15.01], [1.95, 2.54, 15.01], [1.95, 2.23, 16.96], [1.95, 0.44, 16.96], [0.0, 2.54, 16.96], [0.0, 0.02, 18.91], [1.95, 2.54, 18.91], [1.95, 2.23, 20.83], [1.95, 0.46, 20.85], [0.0, 2.55, 20.85], [-0.0, 0.05, 22.88], [1.95, 2.54, 22.8], [1.95, 2.22, 24.65], [1.95, 0.44, 24.7], [0.0, 2.49, 24.74], [1.95, 2.37, 37.56], [1.95, 0.3, 35.49], [1.95, 2.37, 33.4], [1.95, 0.3, 31.3], [1.95, 2.36, 29.19], [1.95, 0.28, 27.14], [-0.0, 0.3, 37.56], [-0.0, 2.37, 35.49], [0.0, 0.3, 33.4], [0.0, 2.37, 31.3], [0.0, 0.3, 29.23], [0.0, 2.37, 27.16]], "largest_force_eV_per_A": 0.018}, "notes_on_the_results": {"warnings": ["The Fermi level has reached r²SCAN's own conduction band, whose carriers hold it back, so the barriers are less sure. The edges are read just behind the relaxed atoms."]}, "run_times": ["structure search with the learned potential PET-MAD and D3 (37 atoms): 76 s on 16 vCPUs (Intel Xeon).", "r²SCAN+rVV10 potentials and edges of a bulk crystal in our DFT code (5 atoms): 4 s on 16 vCPUs (AMD EPYC).", "HSE06 band edges of a bulk crystal in our DFT code (5 atoms): 10 s on 16 vCPUs (AMD EPYC).", "r²SCAN+rVV10 relaxation of a slab in our DFT code, 5 runs (12 to 37 atoms): 18 to 88 s each on 16 vCPUs (AMD EPYC, Intel Xeon).", "r²SCAN+rVV10 single point of a slab in our DFT code, 5 runs (12 to 37 atoms): 14 to 233 s each on 16 vCPUs (AMD EPYC, Intel Xeon)."]}